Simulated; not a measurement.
{"series": "Thermal ALD from Ru(EtCp)2 and N2H4", "what_changes": "the film or its face", "about": "These values are gathered from the members' own records, and the series may have further members that aren't given here. A pair of members is compared in the methods that have both. The methods disagree on it if two put it in opposite orders, each by more than any stated margin, and it's otherwise too close to tell if one is within that margin. Signs are counted likewise. A percentage is null where the mean size is within the margin. Agreement between methods doesn't show that they're right.", "quantities": [{"quantity": "the lowest temperature at which the film grows, limited or not, in K", "methods_and_checks": ["Our own mean-field simulations of thermal ALD on one face of the film, every 25 °C from 50 to 650 °C, with rate constants from plane-wave DFT: rev-vdW-DF2's structures and vibrations, and each functional's single points. Doses are 10 Pa of the precursor for 2 s and 100 Pa of each co-reactant for 10 s. optB88-vdW is close kin to rev-vdW-DF2, and RPBE has no dispersion, which can give a molecule a false barrier to landing. The model has only the film's own surface and buries free carbon only where a quantity says so, so it can miss the decomposition that ends a real window. It assumes that by-products never return, so that an uphill cycle can run, that a dose of Si or B limits itself, and that just one layer of a compound film can react in a cycle, and mixes freely. It also assumes that H and a co-reactant's own species don't crowd the precursor's, though in DFT's layers they do. Many windows rest on that, so a note gives rev-vdW-DF2's value with shared crowding where it differs. Each cycle has its own list of steps, whose choice can change a carbon-bearing precursor's growth hundreds of times, and decide whether there is any. A full layer can jam, since a step's products need their whole size in it, which can give a false lack of growth. Growth can be very sensitive to those sizes: making one residue 7% smaller cut one cycle's a hundredfold, and giving fragments that differ only in H their own sizes, in place of one, moved some onsets by over 200 K, in several functionals alike. Growth counts as the film's where it's near its composition, the precursor doesn't go on depositing with its residues, and no one foreign solid stays favoured, with over one atom a nm² of its foreign elements on the face, through all the doses (in unlimited growth, the precursor's) of the last cycle, or of most of the last ones where they swing. One usually is after some dose, so a real film may be impure. Growth doesn't count as self-limited where a longer dose of the precursor, or of a co-reactant with Al or Zn, was found to raise the deposit steeply, to several layers. All four functionals put every checked deposition from a halide, a carbonyl or RuO4 too far uphill, by about half of its enthalpy's mean size, so a lack of growth, or etching, may be false even where they agree. This model missed our pass mark against published processes (70% of each outcome right, and temperatures within 50 K, better than guessing their median and 75% in order). So did an earlier version, whose cases guided its changes. It ran at its own doses, on flat faces, and is fitted to no case, but wasn't built blind to any. Growth counted, self-limited or not, at any temperature that the paper tried, unless one foreign solid stayed favoured. The figures are rev-vdW-DF2's. Its new cases are too few for a pass. Of 6 processes that grew the metal, it grew it in 3, but all of those are just old cases with one more dose. In 6 that grew an oxide or a nitride, it grew no metal, but nothing else either. For 7 precursors, its temperatures of decomposition were a mean 219 K from the published ones (42% of the absolute temperature; +162 K with its sign), or 120 K (23%; +40 K) if their carbon can become graphite, against 85 K for guessing their median. Many of the published ones are only upper bounds, and one is disputed. On the old cases, which are no test of the changes, it grew the metal in 19 of the 24 that did (RPBE in 4, and rev-vdW-DF2 in 2 if every adsorbate crowds every other), and wrongly in 3 of the 11 that didn't. It was off by 78 K (16%; +58 K) in 18 lowest reported temperatures of growth, against 47 K for guessing, and by 267 K (50%; +255 K) in 8 of decomposition, or 126 K (24%; +37 K) with graphite, against 86 K. Temperatures outside 50 to 650 °C count as those ends, and without graphite 9 of the 15 precursors didn't decompose below 650 °C. Most of the processes that grew the metal burn the ligands of Ru, Rh or Ir, and none confirms the model's growth from a chloride, or of a silicide or an aluminide. The model also missed our pass mark on published processes for Co, Cu, Ni, Pt, W and four nitrides, with no silicide or aluminide among them. They were listed beforehand, but the model was then changed after runs on closely related cycles, and a few weren't calculated. In rev-vdW-DF2 it grew the metal in 13 of 15 that did (7 if every adsorbate crowds every other, and 4 in RPBE), though two of those were only a Cu precursor's own decomposition. The count stayed at 13 until more of nitrogen's steps were added, which made it 14, but that came after these results had been seen, so the gain is no test. It grew the metal in just 2 of 12 more that had been set aside as poorer tests. It grew a conducting nitride in 2 of 10 that did, and only from 450 °C. Of 28 that gave an oxide, another nitride or nothing, it wrongly grew the conductor in 11 (4 with that crowding), and nothing in 14. With O₂ or O₃ as the only co-reactant, all 12 processes of Co, Cu, Ni and W really gave oxides, but it gave the metal in 7. It was off by a mean 122 K (23% of the absolute temperature; +89 K with its sign) in 11 lowest reported temperatures of growth, most of all on the nitrides, against 79 K for guessing their median. In 11 temperatures of decomposition, many only bounds and none on Cu or Ni, it was off by 264 K (51%; +264 K), or 135 K (26%; +84 K) with graphite, against 66 K. Those figures count as 650 °C the 2 that didn't grow below that, and the 7 that didn't decompose (1 with graphite)."], "members": [{"member": "Ru(0001)", "note": "None up to 923 K in RPBE. With shared crowding, 798 K. The cycles already deposit from 573 K in optB88-vdW (solid C), and only the favouring of that solid keeps this from counting. How much of it would form wasn't calculated. At 375 °C rev-vdW-DF2 favours solid C after Ru(EtCp)2, by 0.56 eV an atom. The model keeps such atoms on top, for another dose to remove, so a real film may be less pure, or that solid. The precursor's carbon has no sink in the model's main runs, so any that stays shuts the face, and limits the growth by assumption. A lack of deposition by the precursor alone, or a window's upper end, is therefore no sign that it's stable. In the other limit, if its carbon can also become graphite with no barrier, which may be too easy, the precursor alone first goes on depositing at 250 °C in rev-vdW-DF2. Only bare C atoms and chains become graphite, so any other fragments can jam the face, and delay that by over 100 K.", "rev-vdW-DF2": 623.0, "r²SCAN+rVV10": 673.0, "optB88-vdW": 598.0}, {"member": "Ru(10-11)", "note": "None up to 923 K in RPBE. With shared crowding, 698 K. The cycles already deposit from 648 K in r²SCAN+rVV10 (solid C), and only the favouring of that solid keeps this from counting. How much of it would form wasn't calculated. At 375 °C rev-vdW-DF2 favours solid C after Ru(EtCp)2, by 0.46 eV an atom. The model keeps such atoms on top, for another dose to remove, so a real film may be less pure, or that solid. The precursor's carbon has no sink in the model's main runs, so any that stays shuts the face, and limits the growth by assumption. A lack of deposition by the precursor alone, or a window's upper end, is therefore no sign that it's stable. In the other limit, if its carbon can also become graphite with no barrier, which may be too easy, the precursor alone first goes on depositing at 325 °C in rev-vdW-DF2. Only bare C atoms and chains become graphite, so any other fragments can jam the face, and delay that by over 100 K.", "rev-vdW-DF2": 623.0, "r²SCAN+rVV10": 673.0, "optB88-vdW": 673.0}, {"member": "Ru(10-15)", "note": "With shared crowding, 773 K. The cycles already deposit from 698 K in r²SCAN+rVV10 (solid C), and only the favouring of that solid keeps this from counting. How much of it would form wasn't calculated. At 425 °C rev-vdW-DF2 favours solid C after Ru(EtCp)2, by 0.43 eV an atom. The model keeps such atoms on top, for another dose to remove, so a real film may be less pure, or that solid. In the model all sites are alike, and each fragment and top has the best place that was found, so on this face every site can act as the step's edge, and the terraces have no paths of their own. As the precursor lands, a ligand already lets go of much of its hold on the metal, so its binding includes that, and its first barriers aren't those of the whole molecule. Whether a search finds such a form is partly chance, and can make similar precursors' binding differ by over 2 eV. The precursor's carbon has no sink in the model's main runs, so any that stays shuts the face, and limits the growth by assumption. A lack of deposition by the precursor alone, or a window's upper end, is therefore no sign that it's stable. In the other limit, if its carbon can also become graphite with no barrier, which may be too easy, the precursor alone first goes on depositing at 300 °C in rev-vdW-DF2. Only bare C atoms and chains become graphite, so any other fragments can jam the face, and delay that by over 100 K.", "rev-vdW-DF2": 698.0, "r²SCAN+rVV10": 723.0, "optB88-vdW": 673.0, "RPBE": 748.0}], "agreement": {"margin": 25.0, "all methods but RPBE": {"on_each_member's_sign": {"agree": 3, "disagree": 0}, "on_each_pair's_order": {"agree": 1, "disagree": 0, "too_close_to_tell": 2}}, "all methods": {"on_each_member's_sign": {"agree": 3, "disagree": 0}, "on_each_pair's_order": {"agree": 1, "disagree": 0, "too_close_to_tell": 2}}, "r²SCAN+rVV10 against rev-vdW-DF2": {"on_each_member's_sign": {"agree": 3, "disagree": 0}, "on_each_pair's_order": {"agree": 2, "disagree": 0, "too_close_to_tell": 1}, "mean_difference": 41.7, "mean_absolute_difference_as_percent_of_the_mean_size": 6.4, "mean_absolute_difference_in_changes_between_members_as_percent_of_their_mean_size": 33.3}, "optB88-vdW against rev-vdW-DF2": {"on_each_member's_sign": {"agree": 3, "disagree": 0}, "on_each_pair's_order": {"agree": 1, "disagree": 0, "too_close_to_tell": 2}, "mean_difference": 0.0, "mean_absolute_difference_as_percent_of_the_mean_size": 5.1, "mean_absolute_difference_in_changes_between_members_as_percent_of_their_mean_size": 100.0}}}, {"quantity": "the lowest temperature at which one dose of the precursor by itself leaves a C atom a nm² in broken ligands, in K", "methods_and_checks": ["Our own mean-field simulations of thermal ALD on one face of the film, every 25 °C from 50 to 650 °C, with rate constants from plane-wave DFT: rev-vdW-DF2's structures and vibrations, and each functional's single points. Doses are 10 Pa of the precursor for 2 s and 100 Pa of each co-reactant for 10 s. optB88-vdW is close kin to rev-vdW-DF2, and RPBE has no dispersion, which can give a molecule a false barrier to landing. The model has only the film's own surface and buries free carbon only where a quantity says so, so it can miss the decomposition that ends a real window. It assumes that by-products never return, so that an uphill cycle can run, that a dose of Si or B limits itself, and that just one layer of a compound film can react in a cycle, and mixes freely. It also assumes that H and a co-reactant's own species don't crowd the precursor's, though in DFT's layers they do. Many windows rest on that, so a note gives rev-vdW-DF2's value with shared crowding where it differs. Each cycle has its own list of steps, whose choice can change a carbon-bearing precursor's growth hundreds of times, and decide whether there is any. A full layer can jam, since a step's products need their whole size in it, which can give a false lack of growth. Growth can be very sensitive to those sizes: making one residue 7% smaller cut one cycle's a hundredfold, and giving fragments that differ only in H their own sizes, in place of one, moved some onsets by over 200 K, in several functionals alike. Growth counts as the film's where it's near its composition, the precursor doesn't go on depositing with its residues, and no one foreign solid stays favoured, with over one atom a nm² of its foreign elements on the face, through all the doses (in unlimited growth, the precursor's) of the last cycle, or of most of the last ones where they swing. One usually is after some dose, so a real film may be impure. Growth doesn't count as self-limited where a longer dose of the precursor, or of a co-reactant with Al or Zn, was found to raise the deposit steeply, to several layers. All four functionals put every checked deposition from a halide, a carbonyl or RuO4 too far uphill, by about half of its enthalpy's mean size, so a lack of growth, or etching, may be false even where they agree. This model missed our pass mark against published processes (70% of each outcome right, and temperatures within 50 K, better than guessing their median and 75% in order). So did an earlier version, whose cases guided its changes. It ran at its own doses, on flat faces, and is fitted to no case, but wasn't built blind to any. Growth counted, self-limited or not, at any temperature that the paper tried, unless one foreign solid stayed favoured. The figures are rev-vdW-DF2's. Its new cases are too few for a pass. Of 6 processes that grew the metal, it grew it in 3, but all of those are just old cases with one more dose. In 6 that grew an oxide or a nitride, it grew no metal, but nothing else either. For 7 precursors, its temperatures of decomposition were a mean 219 K from the published ones (42% of the absolute temperature; +162 K with its sign), or 120 K (23%; +40 K) if their carbon can become graphite, against 85 K for guessing their median. Many of the published ones are only upper bounds, and one is disputed. On the old cases, which are no test of the changes, it grew the metal in 19 of the 24 that did (RPBE in 4, and rev-vdW-DF2 in 2 if every adsorbate crowds every other), and wrongly in 3 of the 11 that didn't. It was off by 78 K (16%; +58 K) in 18 lowest reported temperatures of growth, against 47 K for guessing, and by 267 K (50%; +255 K) in 8 of decomposition, or 126 K (24%; +37 K) with graphite, against 86 K. Temperatures outside 50 to 650 °C count as those ends, and without graphite 9 of the 15 precursors didn't decompose below 650 °C. Most of the processes that grew the metal burn the ligands of Ru, Rh or Ir, and none confirms the model's growth from a chloride, or of a silicide or an aluminide. The model also missed our pass mark on published processes for Co, Cu, Ni, Pt, W and four nitrides, with no silicide or aluminide among them. They were listed beforehand, but the model was then changed after runs on closely related cycles, and a few weren't calculated. In rev-vdW-DF2 it grew the metal in 13 of 15 that did (7 if every adsorbate crowds every other, and 4 in RPBE), though two of those were only a Cu precursor's own decomposition. The count stayed at 13 until more of nitrogen's steps were added, which made it 14, but that came after these results had been seen, so the gain is no test. It grew the metal in just 2 of 12 more that had been set aside as poorer tests. It grew a conducting nitride in 2 of 10 that did, and only from 450 °C. Of 28 that gave an oxide, another nitride or nothing, it wrongly grew the conductor in 11 (4 with that crowding), and nothing in 14. With O₂ or O₃ as the only co-reactant, all 12 processes of Co, Cu, Ni and W really gave oxides, but it gave the metal in 7. It was off by a mean 122 K (23% of the absolute temperature; +89 K with its sign) in 11 lowest reported temperatures of growth, most of all on the nitrides, against 79 K for guessing their median. In 11 temperatures of decomposition, many only bounds and none on Cu or Ni, it was off by 264 K (51%; +264 K), or 135 K (26%; +84 K) with graphite, against 66 K. Those figures count as 650 °C the 2 that didn't grow below that, and the 7 that didn't decompose (1 with graphite)."], "members": [{"member": "Ru(0001)", "note": "None up to 923 K in RPBE. Perhaps lower in rev-vdW-DF2, r²SCAN+rVV10 and optB88-vdW. The precursor's carbon has no sink in the model's main runs, so any that stays shuts the face, and limits the growth by assumption. A lack of deposition by the precursor alone, or a window's upper end, is therefore no sign that it's stable. In the other limit, if its carbon can also become graphite with no barrier, which may be too easy, the precursor alone first goes on depositing at 250 °C in rev-vdW-DF2. Only bare C atoms and chains become graphite, so any other fragments can jam the face, and delay that by over 100 K.", "rev-vdW-DF2": 323.0, "r²SCAN+rVV10": 323.0, "optB88-vdW": 323.0}, {"member": "Ru(10-11)", "note": "None up to 923 K in RPBE. Perhaps lower in rev-vdW-DF2, r²SCAN+rVV10 and optB88-vdW. The precursor's carbon has no sink in the model's main runs, so any that stays shuts the face, and limits the growth by assumption. A lack of deposition by the precursor alone, or a window's upper end, is therefore no sign that it's stable. In the other limit, if its carbon can also become graphite with no barrier, which may be too easy, the precursor alone first goes on depositing at 325 °C in rev-vdW-DF2. Only bare C atoms and chains become graphite, so any other fragments can jam the face, and delay that by over 100 K.", "rev-vdW-DF2": 323.0, "r²SCAN+rVV10": 323.0, "optB88-vdW": 323.0}, {"member": "Ru(10-15)", "note": "Perhaps lower in rev-vdW-DF2, r²SCAN+rVV10 and optB88-vdW. In the model all sites are alike, and each fragment and top has the best place that was found, so on this face every site can act as the step's edge, and the terraces have no paths of their own. As the precursor lands, a ligand already lets go of much of its hold on the metal, so its binding includes that, and its first barriers aren't those of the whole molecule. Whether a search finds such a form is partly chance, and can make similar precursors' binding differ by over 2 eV. The precursor's carbon has no sink in the model's main runs, so any that stays shuts the face, and limits the growth by assumption. A lack of deposition by the precursor alone, or a window's upper end, is therefore no sign that it's stable. In the other limit, if its carbon can also become graphite with no barrier, which may be too easy, the precursor alone first goes on depositing at 300 °C in rev-vdW-DF2. Only bare C atoms and chains become graphite, so any other fragments can jam the face, and delay that by over 100 K.", "rev-vdW-DF2": 323.0, "r²SCAN+rVV10": 323.0, "optB88-vdW": 323.0, "RPBE": 548.0}], "agreement": {"margin": 25.0, "all methods but RPBE": {"on_each_member's_sign": {"agree": 3, "disagree": 0}, "on_each_pair's_order": {"agree": 0, "disagree": 0, "too_close_to_tell": 3}}, "all methods": {"on_each_member's_sign": {"agree": 3, "disagree": 0}, "on_each_pair's_order": {"agree": 0, "disagree": 0, "too_close_to_tell": 3}}, "r²SCAN+rVV10 against rev-vdW-DF2": {"on_each_member's_sign": {"agree": 3, "disagree": 0}, "on_each_pair's_order": {"agree": 0, "disagree": 0, "too_close_to_tell": 3}, "mean_difference": 0.0, "mean_absolute_difference_as_percent_of_the_mean_size": 0.0, "mean_absolute_difference_in_changes_between_members_as_percent_of_their_mean_size": null}, "optB88-vdW against rev-vdW-DF2": {"on_each_member's_sign": {"agree": 3, "disagree": 0}, "on_each_pair's_order": {"agree": 0, "disagree": 0, "too_close_to_tell": 3}, "mean_difference": 0.0, "mean_absolute_difference_as_percent_of_the_mean_size": 0.0, "mean_absolute_difference_in_changes_between_members_as_percent_of_their_mean_size": null}}}, {"quantity": "the lowest temperature at which the precursor by itself goes on depositing if its carbon can also become graphite with no barrier, in K", "methods_and_checks": ["Our own mean-field simulations of thermal ALD on one face of the film, every 25 °C from 50 to 650 °C, with rate constants from plane-wave DFT: rev-vdW-DF2's structures and vibrations, and each functional's single points. Doses are 10 Pa of the precursor for 2 s and 100 Pa of each co-reactant for 10 s. optB88-vdW is close kin to rev-vdW-DF2, and RPBE has no dispersion, which can give a molecule a false barrier to landing. The model has only the film's own surface and buries free carbon only where a quantity says so, so it can miss the decomposition that ends a real window. It assumes that by-products never return, so that an uphill cycle can run, that a dose of Si or B limits itself, and that just one layer of a compound film can react in a cycle, and mixes freely. It also assumes that H and a co-reactant's own species don't crowd the precursor's, though in DFT's layers they do. Many windows rest on that, so a note gives rev-vdW-DF2's value with shared crowding where it differs. Each cycle has its own list of steps, whose choice can change a carbon-bearing precursor's growth hundreds of times, and decide whether there is any. A full layer can jam, since a step's products need their whole size in it, which can give a false lack of growth. Growth can be very sensitive to those sizes: making one residue 7% smaller cut one cycle's a hundredfold, and giving fragments that differ only in H their own sizes, in place of one, moved some onsets by over 200 K, in several functionals alike. Growth counts as the film's where it's near its composition, the precursor doesn't go on depositing with its residues, and no one foreign solid stays favoured, with over one atom a nm² of its foreign elements on the face, through all the doses (in unlimited growth, the precursor's) of the last cycle, or of most of the last ones where they swing. One usually is after some dose, so a real film may be impure. Growth doesn't count as self-limited where a longer dose of the precursor, or of a co-reactant with Al or Zn, was found to raise the deposit steeply, to several layers. All four functionals put every checked deposition from a halide, a carbonyl or RuO4 too far uphill, by about half of its enthalpy's mean size, so a lack of growth, or etching, may be false even where they agree. This model missed our pass mark against published processes (70% of each outcome right, and temperatures within 50 K, better than guessing their median and 75% in order). So did an earlier version, whose cases guided its changes. It ran at its own doses, on flat faces, and is fitted to no case, but wasn't built blind to any. Growth counted, self-limited or not, at any temperature that the paper tried, unless one foreign solid stayed favoured. The figures are rev-vdW-DF2's. Its new cases are too few for a pass. Of 6 processes that grew the metal, it grew it in 3, but all of those are just old cases with one more dose. In 6 that grew an oxide or a nitride, it grew no metal, but nothing else either. For 7 precursors, its temperatures of decomposition were a mean 219 K from the published ones (42% of the absolute temperature; +162 K with its sign), or 120 K (23%; +40 K) if their carbon can become graphite, against 85 K for guessing their median. Many of the published ones are only upper bounds, and one is disputed. On the old cases, which are no test of the changes, it grew the metal in 19 of the 24 that did (RPBE in 4, and rev-vdW-DF2 in 2 if every adsorbate crowds every other), and wrongly in 3 of the 11 that didn't. It was off by 78 K (16%; +58 K) in 18 lowest reported temperatures of growth, against 47 K for guessing, and by 267 K (50%; +255 K) in 8 of decomposition, or 126 K (24%; +37 K) with graphite, against 86 K. Temperatures outside 50 to 650 °C count as those ends, and without graphite 9 of the 15 precursors didn't decompose below 650 °C. Most of the processes that grew the metal burn the ligands of Ru, Rh or Ir, and none confirms the model's growth from a chloride, or of a silicide or an aluminide. The model also missed our pass mark on published processes for Co, Cu, Ni, Pt, W and four nitrides, with no silicide or aluminide among them. They were listed beforehand, but the model was then changed after runs on closely related cycles, and a few weren't calculated. In rev-vdW-DF2 it grew the metal in 13 of 15 that did (7 if every adsorbate crowds every other, and 4 in RPBE), though two of those were only a Cu precursor's own decomposition. The count stayed at 13 until more of nitrogen's steps were added, which made it 14, but that came after these results had been seen, so the gain is no test. It grew the metal in just 2 of 12 more that had been set aside as poorer tests. It grew a conducting nitride in 2 of 10 that did, and only from 450 °C. Of 28 that gave an oxide, another nitride or nothing, it wrongly grew the conductor in 11 (4 with that crowding), and nothing in 14. With O₂ or O₃ as the only co-reactant, all 12 processes of Co, Cu, Ni and W really gave oxides, but it gave the metal in 7. It was off by a mean 122 K (23% of the absolute temperature; +89 K with its sign) in 11 lowest reported temperatures of growth, most of all on the nitrides, against 79 K for guessing their median. In 11 temperatures of decomposition, many only bounds and none on Cu or Ni, it was off by 264 K (51%; +264 K), or 135 K (26%; +84 K) with graphite, against 66 K. Those figures count as 650 °C the 2 that didn't grow below that, and the 7 that didn't decompose (1 with graphite)."], "members": [{"member": "Ru(0001)", "note": "No temperature can be given in RPBE. With shared crowding, 548 K. The precursor's carbon has no sink in the model's main runs, so any that stays shuts the face, and limits the growth by assumption. A lack of deposition by the precursor alone, or a window's upper end, is therefore no sign that it's stable. In the other limit, if its carbon can also become graphite with no barrier, which may be too easy, the precursor alone first goes on depositing at 250 °C in rev-vdW-DF2. Only bare C atoms and chains become graphite, so any other fragments can jam the face, and delay that by over 100 K.", "rev-vdW-DF2": 523.0, "r²SCAN+rVV10": 523.0, "optB88-vdW": 523.0}, {"member": "Ru(10-11)", "note": "No temperature can be given in RPBE. The precursor's carbon has no sink in the model's main runs, so any that stays shuts the face, and limits the growth by assumption. A lack of deposition by the precursor alone, or a window's upper end, is therefore no sign that it's stable. In the other limit, if its carbon can also become graphite with no barrier, which may be too easy, the precursor alone first goes on depositing at 325 °C in rev-vdW-DF2. Only bare C atoms and chains become graphite, so any other fragments can jam the face, and delay that by over 100 K.", "rev-vdW-DF2": 598.0, "r²SCAN+rVV10": 623.0, "optB88-vdW": 573.0}, {"member": "Ru(10-15)", "note": "In the model all sites are alike, and each fragment and top has the best place that was found, so on this face every site can act as the step's edge, and the terraces have no paths of their own. As the precursor lands, a ligand already lets go of much of its hold on the metal, so its binding includes that, and its first barriers aren't those of the whole molecule. Whether a search finds such a form is partly chance, and can make similar precursors' binding differ by over 2 eV. The precursor's carbon has no sink in the model's main runs, so any that stays shuts the face, and limits the growth by assumption. A lack of deposition by the precursor alone, or a window's upper end, is therefore no sign that it's stable. In the other limit, if its carbon can also become graphite with no barrier, which may be too easy, the precursor alone first goes on depositing at 300 °C in rev-vdW-DF2. Only bare C atoms and chains become graphite, so any other fragments can jam the face, and delay that by over 100 K.", "rev-vdW-DF2": 573.0, "r²SCAN+rVV10": 623.0, "optB88-vdW": 573.0, "RPBE": 773.0}], "agreement": {"margin": 25.0, "all methods but RPBE": {"on_each_member's_sign": {"agree": 3, "disagree": 0}, "on_each_pair's_order": {"agree": 2, "disagree": 0, "too_close_to_tell": 1}}, "all methods": {"on_each_member's_sign": {"agree": 3, "disagree": 0}, "on_each_pair's_order": {"agree": 2, "disagree": 0, "too_close_to_tell": 1}}, "r²SCAN+rVV10 against rev-vdW-DF2": {"on_each_member's_sign": {"agree": 3, "disagree": 0}, "on_each_pair's_order": {"agree": 2, "disagree": 0, "too_close_to_tell": 1}, "mean_difference": 25.0, "mean_absolute_difference_as_percent_of_the_mean_size": 4.4, "mean_absolute_difference_in_changes_between_members_as_percent_of_their_mean_size": 66.7}, "optB88-vdW against rev-vdW-DF2": {"on_each_member's_sign": {"agree": 3, "disagree": 0}, "on_each_pair's_order": {"agree": 2, "disagree": 0, "too_close_to_tell": 1}, "mean_difference": -8.33, "mean_absolute_difference_as_percent_of_the_mean_size": 1.5, "mean_absolute_difference_in_changes_between_members_as_percent_of_their_mean_size": 33.3}}}, {"quantity": "the width of the film's window of self-limited growth up to 400 °C, in K (25 for each temperature in it)", "methods_and_checks": ["Our own mean-field simulations of thermal ALD on one face of the film, every 25 °C from 50 to 650 °C, with rate constants from plane-wave DFT: rev-vdW-DF2's structures and vibrations, and each functional's single points. Doses are 10 Pa of the precursor for 2 s and 100 Pa of each co-reactant for 10 s. optB88-vdW is close kin to rev-vdW-DF2, and RPBE has no dispersion, which can give a molecule a false barrier to landing. The model has only the film's own surface and buries free carbon only where a quantity says so, so it can miss the decomposition that ends a real window. It assumes that by-products never return, so that an uphill cycle can run, that a dose of Si or B limits itself, and that just one layer of a compound film can react in a cycle, and mixes freely. It also assumes that H and a co-reactant's own species don't crowd the precursor's, though in DFT's layers they do. Many windows rest on that, so a note gives rev-vdW-DF2's value with shared crowding where it differs. Each cycle has its own list of steps, whose choice can change a carbon-bearing precursor's growth hundreds of times, and decide whether there is any. A full layer can jam, since a step's products need their whole size in it, which can give a false lack of growth. Growth can be very sensitive to those sizes: making one residue 7% smaller cut one cycle's a hundredfold, and giving fragments that differ only in H their own sizes, in place of one, moved some onsets by over 200 K, in several functionals alike. Growth counts as the film's where it's near its composition, the precursor doesn't go on depositing with its residues, and no one foreign solid stays favoured, with over one atom a nm² of its foreign elements on the face, through all the doses (in unlimited growth, the precursor's) of the last cycle, or of most of the last ones where they swing. One usually is after some dose, so a real film may be impure. Growth doesn't count as self-limited where a longer dose of the precursor, or of a co-reactant with Al or Zn, was found to raise the deposit steeply, to several layers. All four functionals put every checked deposition from a halide, a carbonyl or RuO4 too far uphill, by about half of its enthalpy's mean size, so a lack of growth, or etching, may be false even where they agree. This model missed our pass mark against published processes (70% of each outcome right, and temperatures within 50 K, better than guessing their median and 75% in order). So did an earlier version, whose cases guided its changes. It ran at its own doses, on flat faces, and is fitted to no case, but wasn't built blind to any. Growth counted, self-limited or not, at any temperature that the paper tried, unless one foreign solid stayed favoured. The figures are rev-vdW-DF2's. Its new cases are too few for a pass. Of 6 processes that grew the metal, it grew it in 3, but all of those are just old cases with one more dose. In 6 that grew an oxide or a nitride, it grew no metal, but nothing else either. For 7 precursors, its temperatures of decomposition were a mean 219 K from the published ones (42% of the absolute temperature; +162 K with its sign), or 120 K (23%; +40 K) if their carbon can become graphite, against 85 K for guessing their median. Many of the published ones are only upper bounds, and one is disputed. On the old cases, which are no test of the changes, it grew the metal in 19 of the 24 that did (RPBE in 4, and rev-vdW-DF2 in 2 if every adsorbate crowds every other), and wrongly in 3 of the 11 that didn't. It was off by 78 K (16%; +58 K) in 18 lowest reported temperatures of growth, against 47 K for guessing, and by 267 K (50%; +255 K) in 8 of decomposition, or 126 K (24%; +37 K) with graphite, against 86 K. Temperatures outside 50 to 650 °C count as those ends, and without graphite 9 of the 15 precursors didn't decompose below 650 °C. Most of the processes that grew the metal burn the ligands of Ru, Rh or Ir, and none confirms the model's growth from a chloride, or of a silicide or an aluminide. The model also missed our pass mark on published processes for Co, Cu, Ni, Pt, W and four nitrides, with no silicide or aluminide among them. They were listed beforehand, but the model was then changed after runs on closely related cycles, and a few weren't calculated. In rev-vdW-DF2 it grew the metal in 13 of 15 that did (7 if every adsorbate crowds every other, and 4 in RPBE), though two of those were only a Cu precursor's own decomposition. The count stayed at 13 until more of nitrogen's steps were added, which made it 14, but that came after these results had been seen, so the gain is no test. It grew the metal in just 2 of 12 more that had been set aside as poorer tests. It grew a conducting nitride in 2 of 10 that did, and only from 450 °C. Of 28 that gave an oxide, another nitride or nothing, it wrongly grew the conductor in 11 (4 with that crowding), and nothing in 14. With O₂ or O₃ as the only co-reactant, all 12 processes of Co, Cu, Ni and W really gave oxides, but it gave the metal in 7. It was off by a mean 122 K (23% of the absolute temperature; +89 K with its sign) in 11 lowest reported temperatures of growth, most of all on the nitrides, against 79 K for guessing their median. In 11 temperatures of decomposition, many only bounds and none on Cu or Ni, it was off by 264 K (51%; +264 K), or 135 K (26%; +84 K) with graphite, against 66 K. Those figures count as 650 °C the 2 that didn't grow below that, and the 7 that didn't decompose (1 with graphite)."], "members": [{"member": "Ru(0001)", "note": "With shared crowding, 0 K. The precursor's own deposition leaves 0 K of rev-vdW-DF2's window if its carbon can also become graphite with no barrier. At 375 °C rev-vdW-DF2 favours solid C after Ru(EtCp)2, by 0.56 eV an atom. The model keeps such atoms on top, for another dose to remove, so a real film may be less pure, or that solid. The precursor's carbon has no sink in the model's main runs, so any that stays shuts the face, and limits the growth by assumption. A lack of deposition by the precursor alone, or a window's upper end, is therefore no sign that it's stable. In the other limit, if its carbon can also become graphite with no barrier, which may be too easy, the precursor alone first goes on depositing at 250 °C in rev-vdW-DF2. Only bare C atoms and chains become graphite, so any other fragments can jam the face, and delay that by over 100 K.", "rev-vdW-DF2": 75.0, "r²SCAN+rVV10": 25.0, "optB88-vdW": 100.0, "RPBE": 0.0}, {"member": "Ru(10-11)", "note": "With shared crowding, 0 K. The precursor's own deposition leaves 0 K of rev-vdW-DF2's window if its carbon can also become graphite with no barrier. At 375 °C rev-vdW-DF2 favours solid C after Ru(EtCp)2, by 0.46 eV an atom. The model keeps such atoms on top, for another dose to remove, so a real film may be less pure, or that solid. The precursor's carbon has no sink in the model's main runs, so any that stays shuts the face, and limits the growth by assumption. A lack of deposition by the precursor alone, or a window's upper end, is therefore no sign that it's stable. In the other limit, if its carbon can also become graphite with no barrier, which may be too easy, the precursor alone first goes on depositing at 325 °C in rev-vdW-DF2. Only bare C atoms and chains become graphite, so any other fragments can jam the face, and delay that by over 100 K.", "rev-vdW-DF2": 75.0, "r²SCAN+rVV10": 25.0, "optB88-vdW": 25.0, "RPBE": 0.0}, {"member": "Ru(10-15)", "note": "In the model all sites are alike, and each fragment and top has the best place that was found, so on this face every site can act as the step's edge, and the terraces have no paths of their own. As the precursor lands, a ligand already lets go of much of its hold on the metal, so its binding includes that, and its first barriers aren't those of the whole molecule. Whether a search finds such a form is partly chance, and can make similar precursors' binding differ by over 2 eV. The precursor's carbon has no sink in the model's main runs, so any that stays shuts the face, and limits the growth by assumption. A lack of deposition by the precursor alone, or a window's upper end, is therefore no sign that it's stable. In the other limit, if its carbon can also become graphite with no barrier, which may be too easy, the precursor alone first goes on depositing at 300 °C in rev-vdW-DF2. Only bare C atoms and chains become graphite, so any other fragments can jam the face, and delay that by over 100 K.", "rev-vdW-DF2": 0.0, "r²SCAN+rVV10": 0.0, "optB88-vdW": 25.0, "RPBE": 0.0}], "agreement": {"margin": 25.0, "all methods but RPBE": {"on_each_member's_sign": {"agree": 0, "disagree": 0, "too_close_to_tell": 3}, "on_each_pair's_order": {"agree": 0, "disagree": 0, "too_close_to_tell": 3}}, "all methods": {"on_each_member's_sign": {"agree": 0, "disagree": 0, "too_close_to_tell": 3}, "on_each_pair's_order": {"agree": 0, "disagree": 0, "too_close_to_tell": 3}}, "r²SCAN+rVV10 against rev-vdW-DF2": {"on_each_member's_sign": {"agree": 0, "disagree": 0, "too_close_to_tell": 3}, "on_each_pair's_order": {"agree": 0, "disagree": 0, "too_close_to_tell": 3}, "mean_difference": -33.3, "mean_absolute_difference_as_percent_of_the_mean_size": 66.7, "mean_absolute_difference_in_changes_between_members_as_percent_of_their_mean_size": 66.7}, "optB88-vdW against rev-vdW-DF2": {"on_each_member's_sign": {"agree": 1, "disagree": 0, "too_close_to_tell": 2}, "on_each_pair's_order": {"agree": 1, "disagree": 0, "too_close_to_tell": 2}, "mean_difference": 0.0, "mean_absolute_difference_as_percent_of_the_mean_size": 66.7, "mean_absolute_difference_in_changes_between_members_as_percent_of_their_mean_size": 100.0}, "RPBE against rev-vdW-DF2": {"on_each_member's_sign": {"agree": 0, "disagree": 0, "too_close_to_tell": 3}, "on_each_pair's_order": {"agree": 0, "disagree": 0, "too_close_to_tell": 3}, "mean_difference": -50.0, "mean_absolute_difference_as_percent_of_the_mean_size": 100.0, "mean_absolute_difference_in_changes_between_members_as_percent_of_their_mean_size": 100.0}}}]}